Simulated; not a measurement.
{"reaction": "Hf(CH3O)(MeCp)2(CH3) + Si(O)(OSiH3)2 → Hf(OSi(OSiH3)2(cyclo[C(CH3)CHCHCHCH]))(CH3O)(MeCp)(CH3)", "site": "Si(O)(OSiH3)2 stands for a silanone, which is an Si=O. The surface is silica.", "what": "Addition across Si=O. It breaks Hf–C, and makes Hf–O and Si–C.", "abbreviations": {"MeCp": "methylcyclopentadienyl, C6H7"}, "about": "In area-selective deposition, unwanted growth often starts at a few sites or flaws of the surface that should stay bare. This is one first reaction at such a site, of a precursor, a fragment of one, an inhibitor, a co-reactant or a by-product. The second reactant is a small molecule that stands for one site of a surface, and its other groups only cap the bonds that would go on into the solid. It's free in the gas, so it lacks the solid's stiffness, crowding and neighbouring sites, and a cap that bends round and binds can set a value or a trend. Each molecule is taken as a monomer, though some dimerise, as many of Al's do. The entropies and rates are those of two free molecules, so they don't give a chance of sticking to a surface. The reaction was listed by rule, so the same pair may react faster in another way, and its molecules may never have been made. A complex may be held by a cap, and needn't be the lowest. Formulas show which atoms were joined at the start, and no multiple bonds.", "method": {"program": "PySCF 2.15.1, in Gaussian basis sets with density fitting. Elements beyond Kr have scalar-relativistic core potentials, and lighter ones no relativity.", "search": "The learned potential OrbMol-v2 searched each molecule's shapes, conformers and spins. It sought the path from random guesses with the bonds half made, and by drawing the free molecules together, and followed each saddle down on both sides. Isomers of one complex are taken to interconvert freely.", "structures": "The lowest few forms of each molecule and the lowest path's saddles were relaxed in ωB97X-D3(BJ), in def2-TZVP with def2-SVP on C and H. So were that path's intermediates, and the reactants' complex and the deepest one where the potential binds them by over 34 kJ/mol, in one whole spin. That functional also gave the harmonic vibrations (by finite differences), the dipoles, the Mayer bond orders and the Hirshfeld charges, whose free atoms are spherical, spin-restricted Hartree–Fock ones.", "energies": "Single points on those structures in def2-TZVPD, with no counterpoise correction. ωB97M-V is the main method, and each molecule has the spin that is lowest in it. Open shells are unrestricted, and so is a singlet saddle, pair's complex or molecule with a partly filled d shell, where ωB97X-D3(BJ) finds that lower. Those states were tested for stability only in that functional, from which the others start. The d⁰ molecules of Cr, Ru and Os were tested too, unless a doubt says otherwise, but are taken as open shells only where all four functionals prefer that by 8 kJ/mol or more, since exact exchange favours it. Other singlet molecules are restricted and untested. r²SCAN has no exact exchange, and usually puts barriers too low. Spin–orbit coupling is left out, but for the levels of free O, OH and halogen atoms, which are from separate first-order PBE0 runs in our DFT code.", "thermal_terms": "Ideal gases at 1 bar, of rigid rotors with unscaled harmonic vibrations, each in one conformer. The entropy of modes under about 100 cm⁻¹ is damped by Grimme's formula. All the methods share these terms.", "rates": "Transition-state theory from the free reactants over each saddle, with Eckart's tunnelling. That is in series with their meeting, as hard spheres 5 Å across, and with the products' parting, by detailed balance with such a meeting (or for a single product, with its falling apart at kT/h). They're forward rates, in the limit of high pressure, with any complex in a steady state. An error of 10 kJ/mol changes one eightfold at 300 °C. The shared entropies' error can be tenfold too, and isn't in the spread."}, "known_errors": ["Against measurements on small molecules, ωB97M-V missed three of our five marks. Its reaction enthalpies are off by 7 kJ/mol on average (8%) in 27 cases with no transition metal, which passed, and by 20 (24%) in 14 with one, which missed. Its 16 rates of abstraction are off threefold on average, which passed. Its 12 other rates are off twentyfold, and their changes between like cases by 106%, which missed. The worst are its only two of transition metals: Ti(NMe2)4 with NH3 is ten million times too slow, for no known reason, and Fe(CO)4 with H2, which changes spin, 20,000 times too fast. Its 20 activation energies are off by 7 kJ/mol (42%), which missed. In that order CCSD(T), which lacks that Ti case, is off by 6%, 16%, elevenfold, eightfold and 21%. Four more cases have no calculated rate. Nearly all the rates are of silanes and germanes, and none is of Mo, W, Ru, Rh or Ir, nor of an exchange between centres, a silylation, an addition to an oxo or a transfer of O.", "In 47 random cases with a rate, most of them small, a separate search from other random starts gave one over ten times higher in 1 (2%), by 300,000 times, and over ten times lower in 2.", "DFT refines only the potential's lowest saddle for a stage, unless that fails. ", "No site's model was checked against a measurement on a surface. So a small difference between two sites may be chance."], "molecules": {"Hf(CH3O)(MeCp)2(CH3)": {"spin": "singlet", "reacting_bonds": ["Hf–C 2.50 Å, order 0.37; summed over that group's 5 donor atoms, 1.63"], "charges_e": ["Hf +0.56"], "dipole_D": 1.67, "symmetry_number": 1}, "Si(O)(OSiH3)2": {"spin": "singlet", "dipole_D": 2.97, "symmetry_number": 2}, "Hf(OSi(OSiH3)2(cyclo[C(CH3)CHCHCHCH]))(CH3O)(MeCp)(CH3)": {"spin": "singlet", "reacting_bonds": ["Hf–O 1.98 Å, order 0.87", "Si–C 1.89 Å, order 0.92"], "charges_e": ["Hf +0.69", "Si +0.53"], "dipole_D": 1.96, "symmetry_number": 1}}, "the_parted_bond_in_the_product": "Hf–C 3.56 Å, order 0.06; summed over that group's 5 donor atoms, 0.09", "reaction_enthalpy_at_298_K_kJ_mol": {"ωB97M-V": -240.9, "PW6B95-D3(BJ)": -229.2, "PBE0-D3(BJ)": -246.4, "r²SCAN-D4": -240.9, "range": "17.2 kJ/mol, 7% of their mean size", "signs": "agree"}, "of_which_zero_point_kJ_mol": 1.4, "reaction_entropy_at_298_K_J_mol_K": -184.0, "ωB97M-V_reaction_free_energy_at_1_bar_kJ_mol": {"100 °C": -171.0, "200 °C": -150.8, "300 °C": -130.6, "400 °C": -110.4}, "paths": [{"whole_spin": "singlet", "tries": 224, "path": "The lowest found. A lower one may exist.", "stages": [{"saddle_between": "the reactants' complex and the product, by descents on the potential, whose saddle is like this one", "imaginary_mode_cm-1": "99i", "enthalpy_over_the_free_reactants_at_298_K_kJ_mol": {"ωB97M-V": 6.0, "PW6B95-D3(BJ)": 5.9, "PBE0-D3(BJ)": 12.2, "r²SCAN-D4": 5.0, "range": "7.2 kJ/mol, of values near zero", "signs": "agree"}, "of_which_zero_point_kJ_mol": -0.4, "entropy_at_298_K_J_mol_K": -200.2, "parting": ["Hf–C 2.49 Å, order 0.35; summed over that group's 5 donor atoms, 1.15"], "forming": ["Hf–O 2.29 Å, order 0.34", "Si–C 3.14 Å, order 0.05"], "charge_on_the_first_reactants_atoms_e": -0.13, "structure_Å": "Hf 0.00 0.00 0.00; C -0.08 -2.24 0.43; H 0.00 -2.50 1.50; H 0.76 -2.73 -0.10; H -1.00 -2.72 0.05; C 3.73 -1.37 -0.94; H 3.19 -2.33 -0.86; H 4.40 -1.27 -0.06; H 4.42 -1.47 -1.80; C 2.80 -0.20 -1.11; C 1.68 -0.16 -1.98; H 1.36 -0.96 -2.64; C 1.11 1.15 -1.91; H 0.28 1.51 -2.51; C 1.86 1.89 -0.96; H 1.68 2.92 -0.67; C 2.91 1.07 -0.50; H 3.66 1.36 0.24; C -3.25 1.37 -0.68; H -2.84 1.84 -1.58; H -4.11 1.98 -0.33; H -3.62 0.38 -0.96; C -2.22 1.27 0.40; C -2.13 0.25 1.38; H -2.78 -0.61 1.45; C -1.04 0.56 2.24; H -0.71 -0.05 3.08; C -0.43 1.74 1.78; H 0.46 2.21 2.19; C -1.15 2.17 0.62; H -0.93 3.06 0.03; C -1.36 -1.32 -2.56; H -1.00 -2.34 -2.32; H -0.81 -0.97 -3.46; H -2.43 -1.41 -2.85; O -1.21 -0.45 -1.49; O 1.56 -0.32 1.64; Si 2.81 -1.15 1.89; O 2.93 -2.72 1.93; Si 2.46 -4.30 1.70; H 1.19 -4.55 2.40; H 3.54 -5.12 2.30; H 2.37 -4.57 0.25; O 4.15 -0.50 2.45; Si 4.75 1.00 2.86; H 3.64 1.98 2.94; H 5.42 0.86 4.17; H 5.73 1.39 1.81"}]}], "rates": {"°C": [100, 200, 300, 400], "log10_rate_constant_cm3_per_molecule_and_s": {"ωB97M-V": [-17.7, -17.4, -17.1, -16.9], "PW6B95-D3(BJ)": [-17.7, -17.4, -17.1, -16.9], "PBE0-D3(BJ)": [-18.6, -18.1, -17.7, -17.4], "r²SCAN-D4": [-17.6, -17.3, -17.0, -16.8], "range": [1.0, 0.8, 0.7, 0.6]}, "ωB97M-V_log10_chance_per_collision": [-8.1, -7.8, -7.5, -7.4], "ωB97M-V_limited_at_300_°C_by": "a saddle", "ωB97M-V_tunnelling_factor_at_the_highest_saddle": [1.0, 1.0, 1.0, 1.0]}, "run_times": ["search over shapes, conformers and spins, with the learned potential OrbMol-v2, 2 runs (36 to 48 atoms): 297 to 580 s each on 16 vCPUs (AMD EPYC).", "ωB97X-D3(BJ) relaxations and vibrations, and single points in four functionals, in PySCF (36 atoms): 8,254 s on 16 vCPUs (AMD EPYC).", "search over shapes, conformers and spins, with the learned potential OrbMol-v2 (12 atoms): 47 s on 4 vCPUs (AMD EPYC).", "ωB97X-D3(BJ) relaxations and vibrations, and single points in four functionals, in PySCF (12 atoms): 532 s on 8 vCPUs (AMD EPYC).", "ωB97X-D3(BJ) relaxations and vibrations, and single points in four functionals, in PySCF (48 atoms): 39,757 s on 32 vCPUs (AMD EPYC).", "search for a reaction's path, with the learned potential OrbMol-v2 (48 atoms): 3,717 s on 16 vCPUs (Intel Xeon).", "ωB97X-D3(BJ) saddle search and vibrations, and single points in four functionals, in PySCF (48 atoms): 20,903 s on 32 vCPUs (AMD EPYC).", "ωB97X-D3(BJ) relaxation of a complex, its vibrations, and single points in four functionals, in PySCF (48 atoms): 25,123 s on 32 vCPUs (AMD EPYC).", "search for a reaction's path, with the learned potential OrbMol-v2 (48 atoms): 2,291 s on 32 vCPUs (Intel Xeon)."]}